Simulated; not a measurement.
{"material": "P2₁/m HfTe₃(001) on Pm-3m BaZrO₃(100)", "family": "metals on semiconductors and insulators", "design": {"substrate": "BaZrO3", "film": "HfTe3", "fit": 1}, "method": "One abrupt interface between two stoichiometric slabs in vacuum, at 0 K, with the film strained to the substrate. Indices are on the axes of each space group's standard setting. Each crystal was relaxed beforehand in r²SCAN+rVV10 in VASP. The learned potential PET-MAD ranked its faces and endings, and with D3 chose the arrangement, and but for magnetic metals and some other magnets set the film's thinning and inner displacements and each slab's far face, which DFT holds as they are. r²SCAN+rVV10 in our DFT code (PAW, 480 eV, dipole correction) relaxed up to 6 Å on each side of the interface, and the same atoms of each slab alone, for up to three pairs of endings. The values are those of the pair with the highest work of separation less the cost of its two cuts, which is the potential's less what the bare slabs gain in DFT. Band edges are those of the unstrained bulk crystals in HSE06, plus any spin–orbit shift from r²SCAN in VASP, lined up by the atoms' potentials in each slab's middle, and followed to the interface along any field there.", "check_against_measurements": {"summary": "The barriers were compared with published measurements on 249 pairs, whatever face was measured and with a pair's two barriers related by its measured gap, and were 0.45 eV off for electrons and 0.53 for holes (root mean square), with the largest misses on wide gaps. Their differences between two substrates under one metal beat predicting none, though for electrons only narrowly without the gaps of over 5 eV, but those between two metals on one substrate didn't: they were 0.44 eV off against 0.38, though 70% of those measured at 0.2 eV or more had the right sign. The works were compared with those of 62 pairs, mostly from liquid drops on ceramics or glass and then raised by 28% (the median by which the solid metals' calculated surface energies exceed their liquids' measured surface tensions), and were 0.76 J/m² too high on average, most of all on nitrides, SiC and diamond, and their differences were worse than predicting none (1.04 against 0.54 J/m²). The dipole is unchecked. Where two metals' barriers were calculated to differ by 0.65 eV or more, the measured difference was typically a third of that, so a ranking of metals is the calculation's, and may not hold in real contacts. The 25 electron barriers that were calculated at 0.6 eV or less, with 1.5 eV or more for holes, were 0.5 eV too low on average. About a fifth of the library was added after this comparison: most of its magnets, ordered alloys and semimetals, every crystal of over 24 atoms, and those with Pr, Nd or a noble gas. Eleven electron barriers with those metals, seven of them Cr's, were then 0.77 eV off, or 0.43 without Cr on BN, which was 2.2 eV too low. Three more were stopped unfinished.", "properties": {"electron barrier": {"bar": "missed, with an error in a change of substrate of 0.63 eV, against a bar of 0.40 and 1.31 for predicting no change", "least_change_taken_as_resolved": "0.65 eV"}, "hole barrier": {"bar": "missed, with an error in a change of substrate of 0.80 eV, against a bar of 0.40 and 1.71 for predicting no change", "least_change_taken_as_resolved": "0.8 eV"}}, "failed": {"a barrier's change between two metals on one substrate": "an error of 0.44 eV, against a bar of 0.40 and 0.38 for predicting no change", "work of separation": "an error in a change of 1.04 J/m², against a bar of 0.45 and 0.54 for predicting no change"}}, "known_limit": "Against measurements of liquid metals on crystals with a gap, this method's works of separation did worse than predicting no change. They are those of ideal, clean faces, and can be many times the measured ones, above all on diamond, SiC and nitrides.", "warnings": ["Nothing tests how far the two crystals would react in time, or whether this interface could be grown. Other faces, endings or oxygen contents can give very different values."], "substrate": {"formula": "BaZrO3", "space_group": "Pm-3m", "lattice_lengths_A": [4.195, 4.195, 4.195], "face": "(100)", "cells_in_the_ending": 1, "outer_planes_before_relaxing": "ZrO₂, BaO at 2.1 Å", "on_the_relaxed_bare_face": "each element's outermost atom lies at a depth of 0.0 Å for O, 0.0 Å for Zr and 1.9 Å for Ba", "hse06_gap_eV": 4.68, "r2scan_rvv10_gap_without_spin_orbit_coupling_eV": 3.74, "spin_orbit_coupling_included": true, "bare_ionisation_energy_eV": 6.45, "bare_electron_affinity_eV": 1.77}, "film": {"formula": "HfTe3", "space_group": "P2_1/m", "lattice_lengths_A": [5.902, 3.93, 10.174], "face": "(001)", "cells_in_the_ending": 1, "outer_planes_before_relaxing": "Te₂, Hf at 1.7 Å, Te at 2.8 Å", "on_the_relaxed_bare_face": "each element's outermost atom lies at a depth of 0.0 Å for Te and 1.7 Å for Hf", "note": "The lattice lengths are the unstrained crystal's, and the bare levels the strained film's.", "bare_work_function_eV": 4.87}, "fit": "3 cells of HfTe₃(001) on 4 of BaZrO₃(100), with [100] along [011], in 70.4 Å² and 148 atoms; the film is strained by +0.6% and +0.5% in the plane and −0.1% along its normal", "values": {"electron_barrier_eV": 3.22, "hole_barrier_eV": 1.46, "work_of_separation_J_per_m2": 0.45, "shortest_distance_across_A": 3.25, "interface_dipole_eV": -0.12}, "standard_errors": {"work_of_separation_J_per_m2": 0.03, "electron_barrier_eV": 0.38, "hole_barrier_eV": 0.38, "interface_dipole_eV": 0.45, "shortest_distance_across_A": 0.16}, "definitions": {"electron_barrier_eV": "The substrate's conduction edge less the Fermi level.", "hole_barrier_eV": "The Fermi level less the substrate's valence edge.", "work_of_separation_J_per_m2": "The energy to part the interface into two relaxed slabs, with the film still strained.", "shortest_distance_across_A": "The shortest distance between an atom of the substrate and one of the film.", "interface_dipole_eV": "How far joining raises the film's levels against the substrate's, from where a common vacuum level puts them.", "standard_errors": "Rough allowances for tied endings, a field in a slab, charge in r²SCAN's bands or a semimetal's gap on the k-mesh. They aren't statistical, and leave out the method's own error."}, "search": ["the learned potential PET-MAD, with D3's dispersion, relaxed 32 placings of 2 pairs of endings, and has a work of separation of 0.64 J/m² for this one", "BaZrO₃ ends, before relaxing and in one cell of its face, in ZrO₂, BaO at 2.1 Å", "HfTe₃ ends, before relaxing and in one cell of its face, in Te₂, Hf at 1.7 Å, Te at 2.8 Å"], "other_endings": ["in the same DFT with BaZrO₃ ending in BaO, ZrO₂ at 2.1 Å, which ranks 0.07 J/m² behind: electron barrier 3.98 eV, hole barrier 0.70 eV, dipole +0.79 eV and work of separation 0.38 J/m², with a bare ionisation energy of 4.78 eV for BaZrO₃ and Te–O nearest across (its joined cell's furthest atom, of O, moved 0.21 Å; less sure, for a field in a slab)", "another pair of endings ties with the first, in this ranking or in the potential's alone, so its values could have come first"], "bonding": "shortest distance across 3.25 Å (Te–Zr, the film's atom first); contacts within 1.17 times their covalent radii and 0.7 Å of both atoms' shortest: Te–Zr 5.7 per nm² at 3.25–3.64 Å", "structure": {"cell_A": [[4.195, 4.195, 0.0], [-8.389, 8.389, 0.0], [0.0, 0.0, 51.84]], "symbols": "Ba O Zr O O Ba O Zr O O Ba O Zr O O Ba O Zr O O Ba O Zr O O Ba O Zr O O Ba O Zr O O Ba O Zr O O Ba O Zr O O Ba O Zr O O Ba O Zr O O Ba O Zr O O Ba O Zr O O Ba O Zr O O Ba O Zr O O Ba O Zr O O Ba O Zr O O Ba O Zr O O Ba O Zr O O Ba O Zr O O Te Te Hf Te Te Hf Te Te Te Te Hf Te Te Hf Te Te Te Te Hf Te Te Hf Te Te Te Te Hf Te Te Hf Te Te Te Te Hf Te Te Hf Te Te Te Te Hf Te Te Hf Te Te", "substrate_atoms": 100, "positions_from_the_learned_potential_A": [[-4.19, 4.2, 6.77], [-2.11, 6.29, 6.62], [-2.1, 6.29, 8.66], [-4.2, 6.29, 8.69], [-2.1, 4.19, 8.69], [0.0, 8.39, 10.84], [-2.1, 6.29, 10.81], [-2.1, 6.29, 12.9], [-4.19, 6.29, 12.9], [-2.1, 4.19, 12.9], [-4.19, 4.19, 15.0], [-2.1, 6.29, 15.0], [-2.1, 6.29, 17.1], [-4.19, 6.29, 17.1], [-2.1, 4.19, 17.1], [-4.19, 4.19, 19.2], [-2.1, 6.29, 19.2], [-2.1, 6.29, 21.3], [-4.2, 6.26, 21.25], [-2.07, 4.2, 21.25], [-4.2, 4.2, 23.48], [-2.12, 6.3, 23.38], [-2.1, 6.29, 25.41], [-4.19, 6.29, 25.39], [-2.1, 4.19, 25.33], [-4.19, 8.39, 6.77], [-2.11, 10.48, 6.62], [-6.29, 6.29, 8.66], [-4.2, 10.48, 8.69], [-2.1, 8.39, 8.69], [-4.19, 8.39, 10.84], [-2.1, 10.49, 10.81], [-2.1, 10.49, 12.9], [-4.19, 10.49, 12.9], [-2.1, 8.39, 12.9], [-4.19, 8.39, 15.0], [-2.1, 10.49, 15.0], [-2.1, 10.49, 17.1], [-4.19, 10.49, 17.1], [-2.1, 8.39, 17.1], [-4.19, 8.39, 19.2], [-2.1, 10.49, 19.2], [-6.29, 6.29, 21.3], [-4.19, 10.51, 21.26], [-2.12, 8.39, 21.26], [-4.2, 8.39, 23.48], [-6.27, 6.3, 23.39], [-2.11, 10.49, 25.43], [-4.2, 10.5, 25.35], [-2.08, 8.39, 25.37], [-8.38, 8.39, 6.77], [2.09, 2.09, 6.62], [-6.29, 10.49, 8.66], [-0.0, 2.09, 8.69], [-6.29, 8.39, 8.69], [-4.19, 12.58, 10.84], [-6.29, 10.49, 10.81], [-6.29, 10.49, 12.9], [0.0, 2.1, 12.9], [-6.29, 8.39, 12.9], [0.0, 0.0, 15.0], [-6.29, 10.49, 15.0], [-6.29, 10.49, 17.1], [0.0, 2.1, 17.1], [-6.29, 8.39, 17.1], [0.0, 0.0, 19.2], [-6.29, 10.49, 19.2], [-6.29, 10.48, 21.29], [0.0, 2.07, 21.25], [-6.27, 8.39, 21.24], [-8.39, 8.39, 23.47], [-6.28, 10.45, 23.38], [2.09, 2.1, 25.4], [0.0, 2.1, 25.3], [-6.29, 8.4, 25.38], [0.01, 4.2, 6.77], [2.09, 6.29, 6.62], [-2.1, 2.1, 8.66], [-0.0, 6.29, 8.69], [2.1, 4.19, 8.69], [0.0, 4.19, 10.84], [2.1, 6.29, 10.81], [2.1, 6.29, 12.9], [0.0, 6.29, 12.9], [2.1, 4.19, 12.9], [0.0, 4.19, 15.0], [2.1, 6.29, 15.0], [2.1, 6.29, 17.1], [0.0, 6.29, 17.1], [2.1, 4.19, 17.1], [0.0, 4.19, 19.2], [2.1, 6.29, 19.2], [2.1, 6.29, 21.29], [-0.0, 6.31, 21.26], [2.08, 4.2, 21.26], [-0.0, 4.2, 23.46], [-2.09, 2.13, 23.37], [2.09, 6.29, 25.38], [0.01, 6.28, 25.29], [2.1, 4.2, 25.24], [-4.57, 11.09, 45.22], [-6.76, 8.9, 45.19], [-0.78, 0.9, 43.54], [1.33, 3.0, 42.39], [-7.77, 7.9, 41.36], [-5.66, 9.99, 40.22], [0.31, 2.01, 38.59], [2.32, 3.97, 38.52], [-7.77, 7.93, 35.17], [-5.74, 9.88, 35.12], [0.22, 1.9, 33.48], [2.31, 4.0, 32.31], [-6.76, 8.91, 31.31], [-4.65, 11.0, 30.15], [1.32, 2.91, 28.5], [3.31, 5.03, 28.5], [1.03, 5.5, 45.22], [-1.17, 3.3, 45.19], [-3.57, 3.69, 43.54], [-1.46, 5.8, 42.39], [-2.17, 2.3, 41.36], [-0.06, 4.4, 40.22], [-2.48, 4.8, 38.59], [-0.48, 6.76, 38.52], [-2.18, 2.34, 35.17], [-0.15, 4.29, 35.12], [-2.57, 4.7, 33.48], [-0.48, 6.78, 32.32], [-1.18, 3.3, 31.3], [0.9, 5.38, 30.13], [-1.57, 5.76, 28.52], [0.51, 7.79, 28.51], [-1.77, 8.3, 45.22], [-3.96, 6.1, 45.19], [-6.37, 6.49, 43.54], [-4.26, 8.59, 42.39], [-4.97, 5.1, 41.36], [-2.86, 7.19, 40.22], [-5.28, 7.6, 38.59], [-3.27, 9.56, 38.52], [-4.98, 5.14, 35.17], [-2.95, 7.09, 35.12], [-5.37, 7.5, 33.48], [-3.26, 9.62, 32.33], [-3.96, 6.1, 31.32], [-1.87, 8.2, 30.16], [-4.23, 8.63, 28.49], [-6.37, 6.48, 28.56]], "relaxed_positions_A": [[-4.19, 4.2, 6.77], [-2.11, 6.29, 6.62], [-2.1, 6.29, 8.66], [-4.2, 6.29, 8.69], [-2.1, 4.19, 8.69], [0.0, 8.39, 10.84], [-2.1, 6.29, 10.81], [-2.1, 6.29, 12.9], [-4.19, 6.29, 12.9], [-2.1, 4.19, 12.9], [-4.19, 4.19, 15.0], [-2.1, 6.29, 15.0], [-2.1, 6.29, 17.1], [-4.19, 6.29, 17.1], [-2.1, 4.19, 17.1], [-4.19, 4.19, 19.2], [-2.1, 6.29, 19.2], [-2.1, 6.29, 21.27], [-4.19, 6.28, 21.27], [-2.09, 4.2, 21.27], [-4.2, 4.2, 23.46], [-2.12, 6.29, 23.39], [-2.1, 6.29, 25.38], [-4.19, 6.29, 25.44], [-2.09, 4.19, 25.39], [-4.19, 8.39, 6.77], [-2.11, 10.48, 6.62], [-6.29, 6.29, 8.66], [-4.2, 10.48, 8.69], [-2.1, 8.39, 8.69], [-4.19, 8.39, 10.84], [-2.1, 10.49, 10.81], [-2.1, 10.49, 12.9], [-4.19, 10.49, 12.9], [-2.1, 8.39, 12.9], [-4.19, 8.39, 15.0], [-2.1, 10.49, 15.0], [-2.1, 10.49, 17.1], [-4.19, 10.49, 17.1], [-2.1, 8.39, 17.1], [-4.19, 8.39, 19.2], [-2.1, 10.49, 19.2], [-6.29, 6.29, 21.27], [-4.19, 10.5, 21.28], [-2.11, 8.39, 21.28], [-4.19, 8.39, 23.46], [-6.28, 6.3, 23.4], [-2.09, 10.49, 25.39], [-4.2, 10.49, 25.4], [-2.09, 8.39, 25.41], [-8.38, 8.39, 6.77], [2.09, 2.09, 6.62], [-6.29, 10.49, 8.66], [-0.0, 2.09, 8.69], [-6.29, 8.39, 8.69], [-4.19, 12.58, 10.84], [-6.29, 10.49, 10.81], [-6.29, 10.49, 12.9], [0.0, 2.1, 12.9], [-6.29, 8.39, 12.9], [0.0, 0.0, 15.0], [-6.29, 10.49, 15.0], [-6.29, 10.49, 17.1], [0.0, 2.1, 17.1], [-6.29, 8.39, 17.1], [0.0, 0.0, 19.2], [-6.29, 10.49, 19.2], [-6.29, 10.49, 21.27], [0.0, 2.09, 21.27], [-6.28, 8.39, 21.27], [-8.39, 8.39, 23.46], [-6.29, 10.46, 23.39], [2.1, 2.1, 25.37], [0.0, 2.1, 25.37], [-6.29, 8.39, 25.43], [0.01, 4.2, 6.77], [2.09, 6.29, 6.62], [-2.1, 2.1, 8.66], [-0.0, 6.29, 8.69], [2.1, 4.19, 8.69], [0.0, 4.19, 10.84], [2.1, 6.29, 10.81], [2.1, 6.29, 12.9], [0.0, 6.29, 12.9], [2.1, 4.19, 12.9], [0.0, 4.19, 15.0], [2.1, 6.29, 15.0], [2.1, 6.29, 17.1], [0.0, 6.29, 17.1], [2.1, 4.19, 17.1], [0.0, 4.19, 19.2], [2.1, 6.29, 19.2], [2.1, 6.29, 21.27], [-0.0, 6.31, 21.28], [2.09, 4.19, 21.29], [0.0, 4.2, 23.46], [-2.09, 2.12, 23.38], [2.1, 6.29, 25.36], [0.01, 6.29, 25.37], [2.1, 4.2, 25.34], [-4.57, 11.09, 45.31], [-6.77, 8.89, 45.28], [-0.78, 0.89, 43.63], [1.32, 3.0, 42.48], [-7.77, 7.89, 41.45], [-5.66, 9.99, 40.31], [0.31, 2.0, 38.67], [2.31, 3.97, 38.61], [-7.78, 7.93, 35.26], [-5.75, 9.88, 35.2], [0.22, 1.9, 33.57], [2.31, 4.0, 32.43], [-6.77, 8.9, 31.4], [-4.68, 10.99, 30.28], [1.34, 2.98, 28.58], [3.28, 4.98, 28.55], [1.02, 5.5, 45.31], [-1.17, 3.3, 45.28], [-3.58, 3.69, 43.63], [-1.47, 5.79, 42.48], [-2.18, 2.3, 41.45], [-0.07, 4.39, 40.31], [-2.49, 4.8, 38.67], [-0.48, 6.76, 38.61], [-2.19, 2.34, 35.26], [-0.16, 4.29, 35.2], [-2.58, 4.7, 33.57], [-0.48, 6.79, 32.43], [-1.19, 3.29, 31.4], [0.92, 5.4, 30.27], [-1.5, 5.8, 28.61], [0.47, 7.77, 28.55], [-1.78, 8.29, 45.31], [-3.97, 6.1, 45.28], [-6.38, 6.49, 43.63], [-4.27, 8.59, 42.48], [-4.98, 5.1, 41.45], [-2.87, 7.19, 40.31], [-5.29, 7.59, 38.67], [-3.28, 9.56, 38.61], [-4.98, 5.13, 35.26], [-2.96, 7.08, 35.2], [-5.38, 7.49, 33.57], [-3.28, 9.6, 32.43], [-3.98, 6.1, 31.41], [-1.88, 8.2, 30.29], [-4.21, 8.64, 28.53], [-6.45, 6.42, 28.64]], "largest_force_eV_per_A": 0.015}, "run_times": ["structure search with the learned potential PET-MAD and D3 (148 atoms): 292 s on 16 vCPUs (AMD EPYC).", "r²SCAN+rVV10 potentials and edges of a bulk crystal in our DFT code (5 atoms): 5 s on 16 vCPUs (AMD EPYC).", "HSE06 band edges of a bulk crystal in our DFT code (5 atoms): 5 s on 16 vCPUs (AMD EPYC).", "r²SCAN+rVV10 relaxation of a slab in our DFT code, 5 runs (48 to 148 atoms): 59 to 1,184 s each on 16 vCPUs (AMD EPYC).", "r²SCAN+rVV10 single point of a slab in our DFT code, 2 runs (148 atoms): 372 to 447 s each on 60 vCPUs (AMD EPYC, Intel Xeon).", "r²SCAN+rVV10 single point of a slab in our DFT code, 3 runs (48 to 100 atoms): 102 to 207 s each on 16 vCPUs (AMD EPYC)."]}